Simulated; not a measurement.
{"series": "Single impacts of Ar at 50 eV on bare Si₀.₅Ge₀.₅(100), with buckled dimers (p(2×2)), at 75° from the normal", "what_changes": "the aim, and with it the azimuth", "about": "These values are gathered from the members' own records, and the series may have further members that aren't given here. A pair of members is compared in the methods that have both. The methods disagree on it if two put it in opposite orders, each by more than any stated margin, and it's otherwise too close to tell if one is within that margin. Signs are counted likewise. A percentage is null where the mean size is within the margin. Agreement between methods doesn't show that they're right.", "quantities": [{"quantity": "the share of its energy that the projectile takes away, in %", "methods_and_checks": ["Each value is from one trajectory of a neutral atom into a slab at rest, by Born–Oppenheimer dynamics in VASP in the functional that is named. It hasn't been checked against measurements. The periodic cells are small, which can change what leaves and the damage. Such cells were tested against much larger ones with Ar, on a learned potential. Where either cell lost an atom off its top, both lost as many in about 70%. The counts of broken bonds differed by 28% of their mean. Bonds are judged by distance."], "members": [{"member": "point 1 of an evenly scattered sequence", "note": "In r²SCAN: The Ar is reflected, and keeps 48.81 eV (97.6% of its energy). Nothing else leaves within 180 fs. No bond is left broken or new. Its own record lists a doubt.", "r²SCAN": 97.6}, {"member": "point 2 of an evenly scattered sequence", "note": "In r²SCAN: The Ar is reflected, and keeps 47.57 eV (95.1% of its energy). Nothing else leaves within 264 fs. No bond is left broken or new. Its own record lists a doubt.", "r²SCAN": 95.1}]}, {"quantity": "the projectile's greatest depth beneath the host's highest atom, in Å", "methods_and_checks": ["Each value is from one trajectory of a neutral atom into a slab at rest, by Born–Oppenheimer dynamics in VASP in the functional that is named. It hasn't been checked against measurements."], "members": [{"member": "point 1 of an evenly scattered sequence", "note": "Its own record lists a doubt.", "r²SCAN": -1.44}, {"member": "point 2 of an evenly scattered sequence", "note": "Its own record lists a doubt.", "r²SCAN": 0.25}]}, {"quantity": "the greatest kinetic energy of any of the slab's atoms, in eV", "methods_and_checks": ["Each value is from one trajectory of a neutral atom into a slab at rest, by Born–Oppenheimer dynamics in VASP in the functional that is named. It hasn't been checked against measurements."], "members": [{"member": "point 1 of an evenly scattered sequence", "note": "Its own record lists a doubt.", "r²SCAN": 0.58}, {"member": "point 2 of an evenly scattered sequence", "note": "Its own record lists a doubt.", "r²SCAN": 0.98}]}, {"quantity": "the potential energy at the step with the greatest force on the projectile, in eV", "methods_and_checks": ["Single points in VASP on structures from one r²SCAN trajectory for each member, counted from the slab at rest and the projectile far away. All the methods share those structures, and what an impact leaves is partly chance, so their agreement doesn't make a jump between members a trend. No such energy has been checked against a measurement."], "members": [{"member": "point 1 of an evenly scattered sequence", "note": "Its own record lists a doubt.", "r²SCAN": 4.06, "r²SCAN+rVV10": 3.93, "PBEsol": 3.65, "RPBE": 4.5, "HSE06": 4.21}, {"member": "point 2 of an evenly scattered sequence", "note": "Its own record lists a doubt.", "r²SCAN": 5.45, "r²SCAN+rVV10": 5.27, "PBEsol": 5.01, "RPBE": 6.01}], "agreement": {"margin": 0.2, "all methods": {"on_each_member's_sign": {"agree": 2, "disagree": 0}, "on_each_pair's_order": {"agree": 1, "disagree": 0}}, "r²SCAN+rVV10 against r²SCAN": {"on_each_member's_sign": {"agree": 2, "disagree": 0}, "on_each_pair's_order": {"agree": 1, "disagree": 0}, "mean_difference": -0.155, "mean_absolute_difference_as_percent_of_the_mean_size": 3.3, "mean_absolute_difference_in_changes_between_members_as_percent_of_their_mean_size": 3.6}, "PBEsol against r²SCAN": {"on_each_member's_sign": {"agree": 2, "disagree": 0}, "on_each_pair's_order": {"agree": 1, "disagree": 0}, "mean_difference": -0.425, "mean_absolute_difference_as_percent_of_the_mean_size": 8.9, "mean_absolute_difference_in_changes_between_members_as_percent_of_their_mean_size": 2.2}, "RPBE against r²SCAN": {"on_each_member's_sign": {"agree": 2, "disagree": 0}, "on_each_pair's_order": {"agree": 1, "disagree": 0}, "mean_difference": 0.5, "mean_absolute_difference_as_percent_of_the_mean_size": 10.5, "mean_absolute_difference_in_changes_between_members_as_percent_of_their_mean_size": 8.6}}}]}